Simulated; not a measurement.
{"material": "I4/mmm Sr₄P₂O(001) on Pmn2₁ Ag₃PS₄(100)", "family": "junctions of semiconductors and insulators", "design": {"substrate": "Ag3PS4", "film": "Sr4P2O", "fit": 1}, "method": "One abrupt interface between two stoichiometric slabs in vacuum, at 0 K, with the film strained to the substrate. Indices are on the axes of each space group's standard setting. Each crystal was relaxed beforehand in r²SCAN+rVV10 in VASP. The learned potential PET-MAD ranked its faces and endings, and with D3 chose the arrangement, and but for magnetic metals and some other magnets set the film's thinning and inner displacements and each slab's far face, which DFT holds as they are. r²SCAN+rVV10 in our DFT code (PAW, 480 eV, dipole correction) relaxed up to 6 Å on each side of the interface, and the same atoms of each slab alone, for up to three pairs of endings. The values are those of the pair with the highest work of separation less the cost of its two cuts, which is the potential's less what the bare slabs gain in DFT. Band edges are those of the unstrained bulk crystals in HSE06, plus any spin–orbit shift from r²SCAN in VASP, lined up by the atoms' potentials in each slab's middle, and followed to the interface along any field there.", "check_against_measurements": {"summary": "The valence offsets were compared with published measurements on 103 pairs, whatever face was measured, and the conduction offsets on 40, many of them derived from measured gaps. They were 0.91 and 0.93 eV off (root mean square). Half of the valence offsets were within 0.38 eV, but 19 missed by over 1 eV, and the worst by 3.9 eV. Sorted afterwards, those with a face that is said to be made neutral by a partly filled plane, or with a warning of a field, did no better than predicting no change, and those with a gap of over 6 eV were about 1.2 eV off. The work and the dipole are unchecked. About a fifth of the library was added after this comparison: most of its magnets, ordered alloys and semimetals, every crystal of over 24 atoms, and those with Pr, Nd or a noble gas.", "properties": {"valence offset": {"bar": "missed, with a mean error in a change of 0.92 eV, against a bar of 0.35 and 1.76 for predicting no change", "least_change_taken_as_resolved": "0.95 eV"}, "conduction offset": {"bar": "missed, with a mean error in a change of 0.70 eV, against a bar of 0.35 and 1.42 for predicting no change", "least_change_taken_as_resolved": "0.95 eV"}}}, "known_limit": "Our DFT code often warns that a k-mesh, which is shifted off Γ, lacks the crystal's symmetry. For 107 bulk crystals with that warning, the HSE06 gaps were within 0.1 eV of VASP's. Its effect on the slabs is untested.", "warnings": ["Nothing tests how far the two crystals would react in time, or whether this interface could be grown. Other faces, endings or oxygen contents can give very different values."], "caution": "Some of these results are doubtful; see the notes after them.", "substrate": {"formula": "Ag3PS4", "space_group": "Pmn2_1", "lattice_lengths_A": [7.557, 6.855, 6.489], "face": "(100)", "cells_in_the_ending": 1, "outer_planes_before_relaxing": "AgS, AgPS₂ at 1.7 Å", "on_the_relaxed_bare_face": "each element's outermost atom lies at a depth of 0.0 Å for S, 0.6 Å for Ag and 1.6 Å for P", "hse06_gap_eV": 2.3, "r2scan_rvv10_gap_without_spin_orbit_coupling_eV": 1.55, "spin_orbit_coupling_included": true, "bare_ionisation_energy_eV": 6.06, "bare_electron_affinity_eV": 3.76}, "film": {"formula": "Sr4P2O", "space_group": "I4/mmm", "lattice_lengths_A": [4.796, 4.796, 15.947], "face": "(001)", "cells_in_the_ending": 1, "outer_planes_before_relaxing": "Sr, P at 0.6 Å, Sr₂O at 2.8 Å", "on_the_relaxed_bare_face": "each element's outermost atom lies at a depth of 0.0 Å for Sr, 0.5 Å for P and 2.5 Å for O", "note": "The lattice lengths are the unstrained crystal's, and the bare levels the strained film's.", "hse06_gap_eV": 1.91, "r2scan_rvv10_gap_without_spin_orbit_coupling_eV": 1.52, "spin_orbit_coupling_included": true, "bare_ionisation_energy_eV": 3.75, "bare_electron_affinity_eV": 1.84}, "fit": "2 cells of Sr₄P₂O(001) on 1 of Ag₃PS₄(100), with [110] along [001], in 44.5 Å² and 90 atoms; the film is strained by +1.1% and −4.3% in the plane and +1.0% along its normal", "values": {"valence_offset_eV": 1.71, "conduction_offset_eV": 1.32, "work_of_separation_J_per_m2": 0.97, "shortest_distance_across_A": 2.36, "interface_dipole_eV": -0.61, "alignment": "staggered (type II), with the lower conduction edge in Ag₃PS₄ and the higher valence edge in Sr₄P₂O"}, "standard_errors": {}, "definitions": {"valence_offset_eV": "The film's valence edge less the substrate's.", "conduction_offset_eV": "The film's conduction edge less the substrate's.", "work_of_separation_J_per_m2": "The energy to part the interface into two relaxed slabs, with the film still strained.", "shortest_distance_across_A": "The shortest distance between an atom of the substrate and one of the film.", "interface_dipole_eV": "How far joining raises the film's levels against the substrate's, from where a common vacuum level puts them."}, "search": ["the learned potential PET-MAD, with D3's dispersion, relaxed 32 placings, and has a work of separation of 1.12 J/m² for this one", "Ag₃PS₄ ends, before relaxing and in one cell of its face, in AgS, AgPS₂ at 1.7 Å", "Sr₄P₂O ends, before relaxing and in one cell of its face, in Sr, P at 0.6 Å, Sr₂O at 2.8 Å"], "other_endings": [], "bonding": "shortest distance across 2.36 Å (P–Ag, the film's atom first); contacts within 1.17 times their covalent radii and 0.7 Å of both atoms' shortest: P–Ag 2.2 per nm² at 2.36 Å, Sr–S 4.5 per nm² at 3.02–3.07 Å", "structure": {"cell_A": [[6.489, 0.0, 0.0], [0.0, 6.855, 0.0], [0.0, 0.0, 60.48]], "symbols": "Ag S Ag P S S S Ag Ag S Ag P S S S Ag Ag S Ag P S S S Ag Ag S Ag P S S S Ag Ag S Ag P S S S Ag Ag S Ag P S S S Ag Sr P Sr Sr O P Sr Sr P Sr Sr O P Sr Sr P Sr Sr O P Sr Sr P Sr Sr O P Sr Sr P Sr Sr O P Sr Sr P Sr Sr O P Sr", "substrate_atoms": 48, "positions_from_the_learned_potential_A": [[2.64, 2.48, 7.96], [2.31, 4.72, 7.35], [6.29, 0.55, 9.65], [3.24, 5.5, 8.97], [2.39, 0.54, 9.23], [5.26, 5.43, 8.68], [2.69, 4.56, 10.75], [3.55, 2.12, 10.81], [0.14, 4.88, 10.92], [5.99, 2.41, 11.23], [3.22, 5.85, 12.89], [0.17, 1.34, 12.89], [5.79, 6.33, 12.89], [2.21, 1.32, 12.89], [6.02, 2.36, 14.56], [0.34, 4.81, 14.57], [3.58, 2.04, 14.98], [2.78, 4.49, 14.99], [6.47, 1.0, 16.67], [3.41, 5.52, 16.67], [2.55, 0.52, 16.67], [5.45, 5.53, 16.67], [2.78, 4.49, 18.34], [3.58, 2.04, 18.35], [0.34, 4.81, 18.76], [6.02, 2.36, 18.77], [3.22, 5.85, 20.45], [0.17, 1.34, 20.45], [5.79, 6.33, 20.45], [2.21, 1.32, 20.45], [6.02, 2.36, 22.12], [0.34, 4.81, 22.13], [3.58, 2.04, 22.54], [2.78, 4.49, 22.55], [0.22, 0.64, 23.82], [3.44, 5.46, 24.24], [2.7, 0.53, 24.34], [5.47, 5.36, 24.29], [2.77, 4.51, 25.99], [3.59, 2.11, 26.17], [0.26, 4.44, 26.24], [6.16, 1.95, 26.06], [3.4, 6.41, 27.54], [0.05, 1.28, 27.95], [5.96, 6.1, 28.11], [2.07, 1.52, 28.42], [5.39, 2.47, 29.14], [4.59, 5.12, 29.92], [0.75, 4.33, 53.13], [0.76, 0.88, 52.55], [5.62, 2.6, 50.39], [2.38, 2.6, 50.39], [0.76, 4.31, 50.53], [0.76, 0.89, 48.16], [0.76, 4.32, 47.52], [0.76, 0.89, 45.11], [0.76, 4.32, 44.47], [2.38, 2.6, 42.29], [5.62, 2.6, 42.29], [0.76, 0.89, 42.29], [0.76, 4.32, 40.1], [0.76, 0.89, 39.46], [0.76, 4.32, 37.05], [0.76, 0.89, 36.42], [5.68, 2.55, 34.26], [2.4, 2.63, 34.31], [0.75, 4.32, 34.54], [0.8, 0.97, 32.18], [0.92, 3.72, 30.9], [4.0, 0.9, 53.13], [4.0, 4.3, 52.55], [2.38, 6.03, 50.39], [5.62, 6.03, 50.39], [4.0, 0.89, 50.53], [4.0, 4.32, 48.16], [4.0, 0.89, 47.52], [4.0, 4.32, 45.11], [4.0, 0.89, 44.47], [5.62, 6.03, 42.29], [2.38, 6.03, 42.29], [4.0, 4.32, 42.29], [4.0, 0.89, 40.1], [4.0, 4.32, 39.46], [4.0, 0.89, 37.05], [4.0, 4.32, 36.42], [2.32, 6.07, 34.19], [5.62, 6.0, 34.08], [4.01, 0.87, 34.38], [3.88, 4.24, 32.01], [3.86, 1.05, 31.23]], "relaxed_positions_A": [[2.64, 2.48, 7.96], [2.31, 4.72, 7.35], [6.29, 0.55, 9.65], [3.24, 5.5, 8.97], [2.39, 0.54, 9.23], [5.26, 5.43, 8.68], [2.69, 4.56, 10.75], [3.55, 2.12, 10.81], [0.14, 4.88, 10.92], [5.99, 2.41, 11.23], [3.22, 5.85, 12.89], [0.17, 1.34, 12.89], [5.79, 6.33, 12.89], [2.21, 1.32, 12.89], [6.02, 2.36, 14.56], [0.34, 4.81, 14.57], [3.58, 2.04, 14.98], [2.78, 4.49, 14.99], [6.47, 1.0, 16.67], [3.41, 5.52, 16.67], [2.55, 0.52, 16.67], [5.45, 5.53, 16.67], [2.78, 4.49, 18.34], [3.58, 2.04, 18.35], [0.34, 4.81, 18.76], [6.02, 2.36, 18.77], [3.22, 5.85, 20.45], [0.17, 1.34, 20.45], [5.79, 6.33, 20.45], [2.21, 1.32, 20.45], [6.02, 2.36, 22.12], [0.34, 4.81, 22.13], [3.58, 2.04, 22.54], [2.78, 4.49, 22.55], [0.21, 0.69, 23.91], [3.44, 5.47, 24.25], [2.71, 0.55, 24.33], [5.47, 5.37, 24.27], [2.74, 4.52, 25.96], [3.55, 2.11, 26.27], [0.21, 4.47, 26.32], [6.11, 1.98, 26.07], [3.39, 6.38, 27.61], [0.03, 1.29, 27.97], [5.94, 6.1, 28.12], [2.05, 1.51, 28.39], [5.38, 2.49, 29.16], [4.58, 5.16, 29.97], [0.75, 4.35, 53.14], [0.75, 0.89, 52.56], [5.62, 2.62, 50.4], [2.37, 2.62, 50.4], [0.75, 4.33, 50.53], [0.75, 0.91, 48.16], [0.75, 4.33, 47.52], [0.75, 0.91, 45.11], [0.75, 4.34, 44.48], [2.38, 2.62, 42.29], [5.62, 2.62, 42.29], [0.75, 0.91, 42.29], [0.75, 4.34, 40.11], [0.75, 0.91, 39.47], [0.75, 4.33, 37.06], [0.75, 0.91, 36.42], [5.66, 2.59, 34.3], [2.36, 2.62, 34.34], [0.75, 4.33, 34.5], [0.78, 0.99, 32.18], [0.92, 3.77, 31.0], [3.99, 0.92, 53.14], [4.0, 4.32, 52.56], [2.37, 6.05, 50.4], [5.62, 6.05, 50.4], [4.0, 0.91, 50.53], [4.0, 4.34, 48.16], [4.0, 0.91, 47.52], [4.0, 4.33, 45.11], [4.0, 0.91, 44.48], [5.62, 6.05, 42.29], [2.38, 6.05, 42.29], [4.0, 4.34, 42.29], [4.0, 0.91, 40.11], [4.0, 4.33, 39.47], [4.0, 0.91, 37.06], [4.0, 4.34, 36.42], [2.33, 6.06, 34.21], [5.64, 6.02, 34.1], [4.0, 0.91, 34.09], [3.89, 4.27, 32.04], [3.93, 1.07, 31.47]], "largest_force_eV_per_A": 0.023}, "notes_on_the_results": {"warnings": ["The joined cell has rearranged, moving an atom of Ag in Ag₃PS₄ by 2.3 Å, and another search could end elsewhere."]}, "run_times": ["structure search with the learned potential PET-MAD and D3 (90 atoms): 171 s on 16 vCPUs (AMD EPYC).", "r²SCAN+rVV10 potentials and edges of a bulk crystal in our DFT code, 2 runs (7 to 16 atoms): 6 to 18 s each on 16 vCPUs (AMD EPYC, Intel Xeon).", "HSE06 band edges of a bulk crystal in our DFT code, 2 runs (7 to 16 atoms): 8 to 9 s each on 16 vCPUs (AMD EPYC).", "r²SCAN+rVV10 relaxation of a slab in our DFT code, 3 runs (42 to 90 atoms): 49 to 368 s each on 16 vCPUs (AMD EPYC, Intel Xeon).", "r²SCAN+rVV10 single point of a slab in our DFT code, 3 runs (42 to 90 atoms): 37 to 192 s each on 16 vCPUs (AMD EPYC, Intel Xeon)."]}